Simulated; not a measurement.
{"formula": "Ca10Sn6F", "space_group": "I-42m", "property": "Bader charges", "method": {"name": "r²SCAN, with Bader's analysis of the density", "program": "our DFT code", "known_error": "In our tests on over 100 crystals, our DFT code's and VASP's mean charges of an element differed by 0.01 e in the median, and by about 0.3 e at most, in perchlorates, where our DFT code's match a calculation with all the electrons."}, "notes": ["Sites are numbered by element in the order of the structure's list, and are given only where an element's atoms differ by 0.05 e or more.", "A Bader charge is not an oxidation state: in a salt it's usually smaller, and in an alloy it also counts how the atoms share the space.", "Our own script averages the atoms' charges, and gives any maximum of the density on a bond between two like atoms of a non-metal or metalloid to those atoms.", "Electrons between the atoms, as in an electride, count as an atom's unless the density has a maximum there.", "The values leave out spin–orbit coupling."], "values": {"mean_charges_e": {"Ca": 1.36, "Sn": -2.11, "F": -0.92}, "charges_of_unlike_sites_e": {"Ca1": 1.33, "Ca2": 1.4, "Ca3": 1.33, "Sn1": -2.51, "Sn2": -1.9}, "mean_basin_volumes_Å3": {"Ca": 16.5, "Sn": 53.7, "F": 15.9}}, "structure": {"cell": {"a": 8.176, "c": 15.057}, "sites": [["Ca", "4d", 0, 0.5, 0.25], ["Ca", "8i", 0.1603, 0.1603, 0.0993], ["Ca", "8i", 0.1775, 0.1775, 0.3917], ["Sn", "4c", 0, 0.5, 0], ["Sn", "8i", 0.1253, 0.1253, 0.7446], ["F", "2a", 0, 0, 0]], "relaxed_in": "r²SCAN", "starting_structure": "a guess, made by putting other elements into another crystal's structure, and relaxing or resizing it with learned potentials"}, "ground_state": {"method": "r²SCAN", "program": "our DFT code", "energy_above_hull_meV_per_atom": 5, "magnetic_order": "none"}, "run_times": {"this_property": ["Our DFT code, r²SCAN single point with Bader charges (17 atoms, 200 k-points): 22 s on 16 vCPUs (AMD EPYC)."]}}